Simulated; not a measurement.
{"formula": "BaRh2(P2O7)2", "space_group": "P-1", "property": "infrared spectrum", "method": {"name": "r²SCAN, from the harmonic vibrations at Γ and the Born charges", "program": "dft", "known_error": "In our tests of r²SCAN on 200 measured infrared and Raman lines of 41 crystals, half of the frequencies were within 1.6% and nine in ten within 7%, soft ones worst, but no intensity was compared with a measurement."}, "notes": ["By symmetry, the optical modes are 30Ag, seen in Raman spectra alone; and 30Au, seen in infrared spectra alone.", "Only a few kinds of bond are examined in naming a mode's motion, so it may also stretch others.", "The lines are at their harmonic, transverse frequencies. Stability away from Γ wasn't calculated. Intensities are areas, averaged over directions and for a mole of the formula as it's written. A relative one has the largest as 100, and is null where symmetry forbids the line. Only the main shares of the kinetic energy are given.", "The remaining notes are on the crystal's structure and ground state.", "In our tests on compounds of Rh, Ir, Pd, Pt or Au with oxygen or a halogen, the gap in r²SCAN was typically 30 to 50% narrower than HSE06's, which may itself be too wide."], "caution": "Some of these results are doubtful; see the notes after them.", "values": {"infrared_active_lines": 30, "strongest_line_cm-1": 979, "its_intensity_km_per_mol": 2922, "total_intensity_km_per_mol": 17892, "highest_polar_longitudinal_frequency_cm-1": 1267, "lines": [{"frequency_cm-1": 68, "symmetry": "Au", "relative_intensity": 1, "raman_active": false, "kinetic_energy": "Ba 80%"}, {"frequency_cm-1": 103, "symmetry": "Ag", "relative_intensity": null, "raman_active": true, "kinetic_energy": "O 47%, Rh 41%"}, {"frequency_cm-1": 103, "symmetry": "Au", "relative_intensity": 3, "raman_active": false, "kinetic_energy": "Ba 77%"}, {"frequency_cm-1": 125, "symmetry": "Ag", "relative_intensity": null, "raman_active": true, "kinetic_energy": "O 45%, Rh 42%"}, {"frequency_cm-1": 129, "symmetry": "Au", "relative_intensity": 3, "raman_active": false, "kinetic_energy": "Ba 72%"}, {"frequency_cm-1": 169, "symmetry": "Ag", "relative_intensity": null, "raman_active": true, "kinetic_energy": "O 75%, Rh 19%", "motion": "turns P₂O₇ groups"}, {"frequency_cm-1": 176, "symmetry": "Au", "relative_intensity": 0, "raman_active": false, "kinetic_energy": "O 84%", "motion": "turns P₂O₇ groups"}, {"frequency_cm-1": 184, "symmetry": "Ag", "relative_intensity": null, "raman_active": true, "kinetic_energy": "O 66%, P 25%"}, {"frequency_cm-1": 190, "symmetry": "Au", "relative_intensity": 0, "raman_active": false, "kinetic_energy": "O 81%", "motion": "turns P₂O₇ groups"}, {"frequency_cm-1": 190, "symmetry": "Ag", "relative_intensity": null, "raman_active": true, "kinetic_energy": "O 62%, Rh 19%, P 18%"}, {"frequency_cm-1": 208, "symmetry": "Au", "relative_intensity": 1, "raman_active": false, "kinetic_energy": "O 88%", "motion": "bends P₂O₇ groups"}, {"frequency_cm-1": 208, "symmetry": "Ag", "relative_intensity": null, "raman_active": true, "kinetic_energy": "O 66%, P 21%"}, {"frequency_cm-1": 221, "symmetry": "Au", "relative_intensity": 0, "raman_active": false, "kinetic_energy": "O 79%"}, {"frequency_cm-1": 227, "symmetry": "Ag", "relative_intensity": null, "raman_active": true, "kinetic_energy": "O 63%, Rh 18%, P 18%"}, {"frequency_cm-1": 235, "symmetry": "Au", "relative_intensity": 0, "raman_active": false, "kinetic_energy": "O 76%", "motion": "bends P₂O₇ groups"}, {"frequency_cm-1": 239, "symmetry": "Ag", "relative_intensity": null, "raman_active": true, "kinetic_energy": "O 80%"}, {"frequency_cm-1": 251, "symmetry": "Ag", "relative_intensity": null, "raman_active": true, "kinetic_energy": "O 62%, Rh 35%"}, {"frequency_cm-1": 268, "symmetry": "Au", "relative_intensity": 1, "raman_active": false, "kinetic_energy": "O 75%"}, {"frequency_cm-1": 292, "symmetry": "Ag", "relative_intensity": null, "raman_active": true, "kinetic_energy": "O 74%, P 18%"}, {"frequency_cm-1": 301, "symmetry": "Au", "relative_intensity": 3, "raman_active": false, "kinetic_energy": "O 80%", "motion": "bends P₂O₇ groups"}, {"frequency_cm-1": 313, "symmetry": "Ag", "relative_intensity": null, "raman_active": true, "kinetic_energy": "O 73%", "motion": "bends P₂O₇ groups"}, {"frequency_cm-1": 328, "symmetry": "Au", "relative_intensity": 3, "raman_active": false, "kinetic_energy": "O 79%", "motion": "bends P₂O₇ groups"}, {"frequency_cm-1": 346, "symmetry": "Ag", "relative_intensity": null, "raman_active": true, "kinetic_energy": "O 86%", "motion": "bends P₂O₇ groups"}, {"frequency_cm-1": 348, "symmetry": "Au", "relative_intensity": 7, "raman_active": false, "kinetic_energy": "O 52%, Rh 29%, P 19%"}, {"frequency_cm-1": 350, "symmetry": "Au", "relative_intensity": 2, "raman_active": false, "kinetic_energy": "O 63%, P 22%", "motion": "bends P₂O₇ groups"}, {"frequency_cm-1": 354, "symmetry": "Ag", "relative_intensity": null, "raman_active": true, "kinetic_energy": "O 65%, P 27%", "motion": "bends P₂O₇ groups"}, {"frequency_cm-1": 390, "symmetry": "Au", "relative_intensity": 6, "raman_active": false, "kinetic_energy": "O 64%, Rh 22%"}, {"frequency_cm-1": 401, "symmetry": "Ag", "relative_intensity": null, "raman_active": true, "kinetic_energy": "O 82%", "motion": "bends P₂O₇ groups"}, {"frequency_cm-1": 425, "symmetry": "Ag", "relative_intensity": null, "raman_active": true, "kinetic_energy": "O 79%", "motion": "bends P₂O₇ groups"}, {"frequency_cm-1": 433, "symmetry": "Au", "relative_intensity": 11, "raman_active": false, "kinetic_energy": "O 71%, Rh 18%", "motion": "bends P₂O₇ groups"}, {"frequency_cm-1": 442, "symmetry": "Au", "relative_intensity": 2, "raman_active": false, "kinetic_energy": "O 83%", "motion": "bends P₂O₇ groups"}, {"frequency_cm-1": 448, "symmetry": "Ag", "relative_intensity": null, "raman_active": true, "kinetic_energy": "O 78%", "motion": "bends P₂O₇ groups"}, {"frequency_cm-1": 483, "symmetry": "Au", "relative_intensity": 3, "raman_active": false, "kinetic_energy": "O 66%, P 28%", "motion": "bends P₂O₇ groups"}, {"frequency_cm-1": 506, "symmetry": "Ag", "relative_intensity": null, "raman_active": true, "kinetic_energy": "O 72%, P 24%", "motion": "bends P₂O₇ groups"}, {"frequency_cm-1": 521, "symmetry": "Au", "relative_intensity": 5, "raman_active": false, "kinetic_energy": "O 78%", "motion": "bends P₂O₇ groups"}, {"frequency_cm-1": 536, "symmetry": "Ag", "relative_intensity": null, "raman_active": true, "kinetic_energy": "O 77%", "motion": "bends P₂O₇ groups"}, {"frequency_cm-1": 557, "symmetry": "Au", "relative_intensity": 38, "raman_active": false, "kinetic_energy": "O 74%, P 21%", "motion": "bends P₂O₇ groups"}, {"frequency_cm-1": 566, "symmetry": "Ag", "relative_intensity": null, "raman_active": true, "kinetic_energy": "O 70%, P 25%", "motion": "bends P₂O₇ groups"}, {"frequency_cm-1": 587, "symmetry": "Au", "relative_intensity": 6, "raman_active": false, "kinetic_energy": "O 73%, P 26%", "motion": "bends P₂O₇ groups"}, {"frequency_cm-1": 588, "symmetry": "Ag", "relative_intensity": null, "raman_active": true, "kinetic_energy": "O 73%, P 26%", "motion": "bends P₂O₇ groups"}, {"frequency_cm-1": 595, "symmetry": "Au", "relative_intensity": 20, "raman_active": false, "kinetic_energy": "O 81%, P 16%", "motion": "bends P₂O₇ groups"}, {"frequency_cm-1": 607, "symmetry": "Ag", "relative_intensity": null, "raman_active": true, "kinetic_energy": "O 88%", "motion": "bends P₂O₇ groups"}, {"frequency_cm-1": 626, "symmetry": "Au", "relative_intensity": 5, "raman_active": false, "kinetic_energy": "O 75%, P 23%", "motion": "bends P₂O₇ groups"}, {"frequency_cm-1": 635, "symmetry": "Ag", "relative_intensity": null, "raman_active": true, "kinetic_energy": "O 71%, P 25%", "motion": "bends P₂O₇ groups"}, {"frequency_cm-1": 761, "symmetry": "Au", "relative_intensity": 9, "raman_active": false, "kinetic_energy": "O 51%, P 49%", "motion": "stretches P–O symmetrically"}, {"frequency_cm-1": 770, "symmetry": "Ag", "relative_intensity": null, "raman_active": true, "kinetic_energy": "O 55%, P 45%", "motion": "stretches P–O symmetrically"}, {"frequency_cm-1": 926, "symmetry": "Au", "relative_intensity": 81, "raman_active": false, "kinetic_energy": "O 78%, P 22%", "motion": "stretches P–O antisymmetrically"}, {"frequency_cm-1": 928, "symmetry": "Ag", "relative_intensity": null, "raman_active": true, "kinetic_energy": "O 77%, P 23%", "motion": "stretches P–O antisymmetrically"}, {"frequency_cm-1": 979, "symmetry": "Au", "relative_intensity": 100, "raman_active": false, "kinetic_energy": "O 65%, P 35%", "motion": "stretches P–O antisymmetrically"}, {"frequency_cm-1": 984, "symmetry": "Ag", "relative_intensity": null, "raman_active": true, "kinetic_energy": "O 66%, P 34%", "motion": "stretches P–O antisymmetrically"}, {"frequency_cm-1": 1001, "symmetry": "Ag", "relative_intensity": null, "raman_active": true, "kinetic_energy": "O 89%", "motion": "stretches P–O"}, {"frequency_cm-1": 1004, "symmetry": "Au", "relative_intensity": 31, "raman_active": false, "kinetic_energy": "O 91%", "motion": "stretches P–O"}, {"frequency_cm-1": 1038, "symmetry": "Au", "relative_intensity": 90, "raman_active": false, "kinetic_energy": "O 62%, P 38%", "motion": "stretches P–O antisymmetrically"}, {"frequency_cm-1": 1043, "symmetry": "Ag", "relative_intensity": null, "raman_active": true, "kinetic_energy": "O 58%, P 42%", "motion": "stretches P–O antisymmetrically"}, {"frequency_cm-1": 1054, "symmetry": "Au", "relative_intensity": 68, "raman_active": false, "kinetic_energy": "O 72%, P 28%", "motion": "stretches P–O"}, {"frequency_cm-1": 1075, "symmetry": "Ag", "relative_intensity": null, "raman_active": true, "kinetic_energy": "O 74%, P 26%", "motion": "stretches P–O"}, {"frequency_cm-1": 1093, "symmetry": "Ag", "relative_intensity": null, "raman_active": true, "kinetic_energy": "O 65%, P 35%", "motion": "stretches P–O antisymmetrically"}, {"frequency_cm-1": 1109, "symmetry": "Au", "relative_intensity": 67, "raman_active": false, "kinetic_energy": "O 64%, P 36%", "motion": "stretches P–O antisymmetrically"}, {"frequency_cm-1": 1179, "symmetry": "Ag", "relative_intensity": null, "raman_active": true, "kinetic_energy": "O 62%, P 38%", "motion": "stretches P–O antisymmetrically"}, {"frequency_cm-1": 1216, "symmetry": "Au", "relative_intensity": 45, "raman_active": false, "kinetic_energy": "O 63%, P 37%", "motion": "stretches P–O antisymmetrically"}]}, "structure": {"cell": {"a": 6.181, "b": 6.226, "c": 7.775, "alpha": 97.14, "beta": 101.07, "gamma": 105.72}, "sites": [["Ba", "1a", 0, 0, 0], ["Rh", "2i", 0.3714, 0.6926, 0.2244], ["P", "2i", 0.18, 0.4563, 0.8012], ["P", "2i", 0.4788, 0.2486, 0.3346], ["O", "2i", 0.0658, 0.6966, 0.28], ["O", "2i", 0.2029, 0.6387, 0.9602], ["O", "2i", 0.264, 0.5918, 0.6518], ["O", "2i", 0.3076, 0.3603, 0.2383], ["O", "2i", 0.3262, 0.2988, 0.8442], ["O", "2i", 0.4329, 0.026, 0.2063], ["O", "2i", 0.454, 0.224, 0.5195]], "relaxed_in": "r²SCAN", "starting_structure": "a guess, made by putting other elements into another crystal's structure, and relaxing or resizing it with learned potentials"}, "ground_state": {"method": "r²SCAN", "program": "dft", "energy_above_hull_meV_per_atom": 0, "magnetic_order": "none"}, "notes_on_the_results": {"notes": ["The second strongest line, at 1038 cm⁻¹, is 90% as strong as the strongest, so a small error could make them change places.", "The Born charges, as means over directions and each element's atoms, are 2.78 for Ba, 2.90 for Rh, 3.98 for P and −1.75 for O. A line's dipole needn't follow from the mean Born charges, since their principal values run from 2.04 to 3.28 for Ba, from 2.98 to 4.83 for P and from −3.42 to −0.65 for O."]}, "run_times": {"this_property": ["r²SCAN DFPT Γ-point phonons, permittivity and Born charges with their ground state (21 atoms, 60 k-points, further k-points of its own for the field's response): 84 s on 16 vCPUs (AMD EPYC)."]}}